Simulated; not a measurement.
{"formula": "NaInP2S6", "space_group": "Fdd2", "property": "orbital make-up of the electronic states", "method": {"name": "r²SCAN+rVV10, with Löwdin's projections of the states", "program": "our DFT code", "known_error": "In our tests on 61 crystals, our DFT code and VASP agreed within 0.05 eV on a centre and 1 point on a share nine times in ten, but another choice of orbitals often changes a share by 10 to 60% of itself, and typically moves a centre by 0.1 eV, or by 0.3 for an early metal's d and 0.7 for a metal's p."}, "notes": ["Our DFT code projects the states on free atoms' orbitals, made orthogonal by Löwdin's method, and our own script averages over energy, so counts and shares are approximate.", "A shell's centre is the mean energy of the middle 80% of its filled states, over all its element's atoms, and its marks are the means around their 10% and 90% points. Its count includes its share of the bonds, so a formally empty shell has one too.", "Energies are from the valence-band top, and states are counted down to −17 eV. A shell may have gaps between its marks, so its centre is a mean and needn't be a level. Weight in a distant band can pull a mark far out, and the centre too.", "The shares of the highest filled and the lowest empty state are means over any states that are degenerate with them. Those within 0.3 eV can differ, since a flatter band nearby can outweigh that state.", "The rest of the states lies in shells that aren't named, such as most elements' outer s, or in no orbital, as between the atoms. Most metals' empty p shells aren't projected on, so their neighbours' counts and shares take in part of that weight.", "These states are calculated without spin–orbit coupling, which would split In 5p.", "The remaining notes are on the crystal's structure and ground state.", "The gap in r²SCAN+rVV10 is typically 20 to 30% too narrow, by our tests."], "structure": {"cell": {"a": 8.099, "b": 11.256, "c": 21.627}, "sites": [["Na", "8a", 0, 0, 0], ["In", "8a", 0, 0, 0.3293], ["P", "16b", 0.1123, 0.4429, 0.6735], ["S", "16b", 0.0023, 0.2319, 0.3473], ["S", "16b", 0.0098, 0.2392, 0.5014], ["S", "16b", 0.0265, 0.2744, 0.6694]], "relaxed_in": "r²SCAN+rVV10", "starting_structure": "a guess, made by putting other elements into another crystal's structure, and relaxing or resizing it with learned potentials"}, "values": {"filled_shells": {"In 5s": {"electrons_per_atom": 0.9, "centre_eV": -5.79, "lower_mark_eV": -12.3, "upper_mark_eV": -3.5}, "In 5p": {"electrons_per_atom": 1.6, "centre_eV": null, "lower_mark_eV": null, "upper_mark_eV": -1.6}, "P 3p": {"electrons_per_atom": 2.9, "centre_eV": null, "lower_mark_eV": null, "upper_mark_eV": -2.7}, "S 3p": {"electrons_per_atom": 4.6, "centre_eV": -2.01, "lower_mark_eV": -5.5, "upper_mark_eV": -0.3}}, "shares_within_0.3_eV_of_the_valence_band_top_percent": {"S 3p": 95, "P 3p": 2, "the rest": 3}, "shares_within_0.3_eV_of_the_conduction_band_bottom_percent": {"S 3p": 39, "In 5s": 34, "P 3p": 8, "In 5p": 2, "the rest": 17}, "shares_of_the_highest_filled_state_percent": {"S 3p": 95, "P 3p": 2, "the rest": 3}, "shares_of_the_lowest_empty_state_percent": {"S 3p": 40, "In 5s": 32, "P 3p": 7, "In 5p": 2, "the rest": 19}}, "ground_state": {"method": "r²SCAN+rVV10", "program": "our DFT code", "energy_above_hull_meV_per_atom": 0, "magnetic_order": "none"}, "notes_on_the_results": {"notes": ["Part of In 5p lies far down, among the s bands, which pull its lower mark down to −14.2 eV, and can pull its centre too, which comes out at −5.90 eV, so neither is given as a value.", "Part of P 3p lies far down, among the s bands, which pull its lower mark down to −12.8 eV, and can pull its centre too, which comes out at −6.83 eV, so neither is given as a value."]}, "run_times": {"this_property": ["Our DFT code, r²SCAN+rVV10 single point with density of states (20 atoms, 4×4×4 k-mesh, 9×9×9 k-mesh for the density of states): 66 s on 16 vCPUs (AMD EPYC)."]}}